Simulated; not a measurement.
{"series": "Tensile strength of grain boundaries of Mo (bcc) with Re", "what_changes": "the boundary, and with it the coverage", "about": "These values are gathered from the members' own records, and the series may have further members that aren't given here. A pair of members is compared in the methods that have both. The methods disagree on it if two put it in opposite orders, each by more than any stated margin, and it's otherwise too close to tell if one is within that margin. Signs are counted likewise. A percentage is null where the mean size is within the margin. Agreement between methods doesn't show that they're right.", "quantities": [{"quantity": "the ideal tensile strength, in GPa", "methods_and_checks": ["Plane-wave PAW DFT in VASP 6.6.1 (our patched build, which its runs name), at 0 K, without vibrations or spin–orbit coupling. A periodic bicrystal is stretched along its boundaries' normal, with its width held at the bulk's and no shear strain, and its atoms are relaxed at each step. The strength is the highest normal stress on that path. r²SCAN, PBEsol and RPBE each have a path of their own, on their own lattice and with their own random shaking. The cell is too small for a crack or a dislocation to start locally, so this is an ideal strength, far above a real one. In our tests, other shaking and a finer k-mesh changed 15 strengths of six boundaries by a median 2%, but one by over 10% (Cu with Bi), and moved Cu's stresses before the peak by up to 9% of its strength, and Al's by about 5%. Merely rerunning an Ir boundary that rearranges changed its strength by up to 12%. Doubling the cell's narrow side lowered the strength of Mo's Σ5 (310) by 11%, and made the Σ3 (111) of Mo and W give way sooner too, but didn't change that of NiAl's Σ5 (310). A second code, our DFT code, with the unstretched cell's height and shear relaxed, gave seven r²SCAN strengths from 5% lower to 0.5% higher. This sort passed its lab check, of the sign of a guest's effect in metals, but with no margin. By the median of two or three boundaries, r²SCAN had the right sign for 36 of 37 pairs of guest and metal that mechanical tests find embrittled, and for 4 of 6 that they find strengthened. Three of those six changes are within 2% of zero, and it wrongly has Th weaken Ir by about 30%. Two more pairs had too few values. Most of the measurements are loose, and the strengths' sizes are unchecked."], "members": [{"member": "Σ3 (111)[1-10] symmetric tilt boundary, at 5.8 atoms per nm²", "r²SCAN": 37.7, "PBEsol": 37.7, "RPBE": 33.2}, {"member": "Σ5 (310)[001] symmetric tilt boundary, at 3.2 atoms per nm²", "note": "In RPBE, the boundary with Re gave way in part before its highest stress, so that is a rearranged structure's, and may depend much on the steps and the shaking.", "r²SCAN": 27.8, "PBEsol": 29.8, "RPBE": 24.5}, {"member": "Σ9 (114)[1-10] symmetric tilt boundary, at 4.7 atoms per nm²", "r²SCAN": 31.9, "PBEsol": 33.5, "RPBE": 28.8}], "agreement": {"margin": 1.9, "all methods": {"on_each_member's_sign": {"agree": 3, "disagree": 0}, "on_each_pair's_order": {"agree": 3, "disagree": 0}}, "PBEsol against r²SCAN": {"on_each_member's_sign": {"agree": 3, "disagree": 0}, "on_each_pair's_order": {"agree": 3, "disagree": 0}, "mean_difference": 1.2, "mean_absolute_difference_as_percent_of_the_mean_size": 3.7, "mean_absolute_difference_in_changes_between_members_as_percent_of_their_mean_size": 20.2}, "RPBE against r²SCAN": {"on_each_member's_sign": {"agree": 3, "disagree": 0}, "on_each_pair's_order": {"agree": 3, "disagree": 0}, "mean_difference": -3.63, "mean_absolute_difference_as_percent_of_the_mean_size": 11.2, "mean_absolute_difference_in_changes_between_members_as_percent_of_their_mean_size": 14.1}}}, {"quantity": "its change from that of the clean boundary, in per cent", "methods_and_checks": ["Plane-wave PAW DFT in VASP 6.6.1 (our patched build, which its runs name), at 0 K, without vibrations or spin–orbit coupling. A periodic bicrystal is stretched along its boundaries' normal, with its width held at the bulk's and no shear strain, and its atoms are relaxed at each step. The strength is the highest normal stress on that path. r²SCAN, PBEsol and RPBE each have a path of their own, on their own lattice and with their own random shaking. The cell is too small for a crack or a dislocation to start locally, so this is an ideal strength, far above a real one. In our tests, other shaking and a finer k-mesh changed 15 strengths of six boundaries by a median 2%, but one by over 10% (Cu with Bi), and moved Cu's stresses before the peak by up to 9% of its strength, and Al's by about 5%. Merely rerunning an Ir boundary that rearranges changed its strength by up to 12%. Doubling the cell's narrow side lowered the strength of Mo's Σ5 (310) by 11%, and made the Σ3 (111) of Mo and W give way sooner too, but didn't change that of NiAl's Σ5 (310). A second code, our DFT code, with the unstretched cell's height and shear relaxed, gave seven r²SCAN strengths from 5% lower to 0.5% higher. This sort passed its lab check, of the sign of a guest's effect in metals, but with no margin. By the median of two or three boundaries, r²SCAN had the right sign for 36 of 37 pairs of guest and metal that mechanical tests find embrittled, and for 4 of 6 that they find strengthened. Three of those six changes are within 2% of zero, and it wrongly has Th weaken Ir by about 30%. Two more pairs had too few values. Most of the measurements are loose, and the strengths' sizes are unchecked."], "members": [{"member": "Σ3 (111)[1-10] symmetric tilt boundary, at 5.8 atoms per nm²", "r²SCAN": -0.9, "PBEsol": -4.6, "RPBE": -2.0}, {"member": "Σ5 (310)[001] symmetric tilt boundary, at 3.2 atoms per nm²", "note": "In RPBE, the boundary with Re gave way in part before its highest stress, so that is a rearranged structure's, and may depend much on the steps and the shaking.", "r²SCAN": -10.2, "PBEsol": -4.9, "RPBE": -7.2}, {"member": "Σ9 (114)[1-10] symmetric tilt boundary, at 4.7 atoms per nm²", "r²SCAN": 16.8, "RPBE": 16.5}]}]}